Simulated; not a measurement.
{"series": "Defects on a site of In in zinc-blende InP, at the charge 0", "what_changes": "the guest", "about": "These values are gathered from the members' own records, and the series may have further members that aren't given here. A pair of members is compared in the methods that have both. The methods disagree on it if two put it in opposite orders, each by more than any stated margin, and it's otherwise too close to tell if one is within that margin. Signs are counted likewise. A percentage is null where the mean size is within the margin. Agreement between methods doesn't show that they're right.", "quantities": [{"quantity": "the relaxation volume, in Å³", "methods_and_checks": ["Plane-wave PAW DFT, from supercells' stresses, with each method on its own lattice. Against measurements, and as a share of their mean size, HSE06 missed the volumes of 12 dopants in Si, Ge, GaAs and diamond by 20% on average, the pressure shifts of 16 levels in Si, Ge, GaAs and InP by 19%, and the traceless dipoles of 6 defects in Si and diamond by 26%, with every clear sign right. Most of those levels' shifts are largely the band's own. No other host was checked, and so no oxide or nitride."], "members": [{"member": "Ag on a site of In", "HSE06": -4.6, "DD-r²SCAN": -5.3, "r²SCAN": -6.2}, {"member": "As on a site of In", "HSE06": 0.5, "DD-r²SCAN": 0.7, "r²SCAN": 0.7}, {"member": "Au on a site of In", "HSE06": -7.8, "DD-r²SCAN": -8.1, "r²SCAN": -8.5}, {"member": "B on a site of In", "HSE06": -38.0, "DD-r²SCAN": -36.9, "r²SCAN": -37.3}, {"member": "Bi on a site of In", "HSE06": 15.2, "DD-r²SCAN": 15.2, "r²SCAN": 15.4}, {"member": "Cr on a site of In", "HSE06": -11.1, "DD-r²SCAN": -11.2, "r²SCAN": -12.4}, {"member": "Cu on a site of In", "HSE06": -16.4, "DD-r²SCAN": -17.4, "r²SCAN": -18.5}, {"member": "Fe on a site of In", "HSE06": -12.0, "DD-r²SCAN": -12.3, "r²SCAN": -13.5}, {"member": "Ir on a site of In", "HSE06": -16.4, "DD-r²SCAN": -16.2, "r²SCAN": -16.2}, {"member": "Mn on a site of In", "HSE06": -7.0, "DD-r²SCAN": -8.2, "r²SCAN": -10.2}, {"member": "Mo on a site of In", "HSE06": -10.2, "DD-r²SCAN": -9.8, "r²SCAN": -10.1}, {"member": "Nb on a site of In", "HSE06": -3.6, "DD-r²SCAN": -3.2, "r²SCAN": -3.7}, {"member": "Ni on a site of In", "HSE06": -18.5, "DD-r²SCAN": -19.1, "r²SCAN": -20.5}, {"member": "Os on a site of In", "HSE06": -16.6, "DD-r²SCAN": -16.3, "r²SCAN": -16.2}, {"member": "P on a site of In", "HSE06": -11.8, "DD-r²SCAN": -11.5, "r²SCAN": -11.4}, {"member": "Pd on a site of In", "HSE06": -12.0, "DD-r²SCAN": -12.0, "r²SCAN": -12.5}, {"member": "Pt on a site of In", "HSE06": -13.3, "DD-r²SCAN": -13.2, "r²SCAN": -13.5}, {"member": "Re on a site of In", "HSE06": -14.7, "DD-r²SCAN": -14.4, "r²SCAN": -14.5}, {"member": "Rh on a site of In", "HSE06": -16.3, "DD-r²SCAN": -16.0, "r²SCAN": -16.3}, {"member": "Ru on a site of In", "HSE06": -17.4, "DD-r²SCAN": -17.0, "r²SCAN": -17.1}, {"member": "Sb on a site of In", "HSE06": 12.1, "DD-r²SCAN": 12.3, "r²SCAN": 12.4}, {"member": "Sc on a site of In", "HSE06": 1.3, "DD-r²SCAN": 1.4, "r²SCAN": 1.1}, {"member": "Ta on a site of In", "HSE06": -4.4, "DD-r²SCAN": -4.2, "r²SCAN": -4.7}, {"member": "Tc on a site of In", "HSE06": -15.6, "DD-r²SCAN": -15.2, "r²SCAN": -15.4}, {"member": "Ti on a site of In", "HSE06": -5.4, "DD-r²SCAN": -5.3, "r²SCAN": -6.0}, {"member": "W on a site of In", "HSE06": -9.9, "DD-r²SCAN": -9.7, "r²SCAN": -9.9}, {"member": "Y on a site of In", "HSE06": 11.2, "DD-r²SCAN": 11.4, "r²SCAN": 11.2}, {"member": "vanadium on a site of In", "HSE06": -9.8, "DD-r²SCAN": -9.8, "r²SCAN": -10.7}], "agreement": {"margin": 0.7, "all methods": {"on_each_member's_sign": {"agree": 27, "disagree": 0, "too_close_to_tell": 1}, "on_each_pair's_order": {"agree": 352, "disagree": 2, "too_close_to_tell": 24}}, "DD-r²SCAN against HSE06": {"on_each_member's_sign": {"agree": 27, "disagree": 0, "too_close_to_tell": 1}, "on_each_pair's_order": {"agree": 358, "disagree": 0, "too_close_to_tell": 20}, "mean_difference": 0.0429, "mean_absolute_difference_as_percent_of_the_mean_size": 2.9, "mean_absolute_difference_in_changes_between_members_as_percent_of_their_mean_size": 4.3}, "r²SCAN against HSE06": {"on_each_member's_sign": {"agree": 27, "disagree": 0, "too_close_to_tell": 1}, "on_each_pair's_order": {"agree": 353, "disagree": 2, "too_close_to_tell": 23}, "mean_difference": -0.429, "mean_absolute_difference_as_percent_of_the_mean_size": 5.5, "mean_absolute_difference_in_changes_between_members_as_percent_of_their_mean_size": 8.6}}}]}